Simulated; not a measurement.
{"material": "Cmcm Pd₃S(001) on R3m Sb₂TeSe₂(0001)", "family": "metals on semiconductors and insulators", "design": {"substrate": "Sb2TeSe2", "film": "Pd3S", "fit": 1}, "method": "One abrupt interface between two stoichiometric slabs in vacuum, at 0 K, with the film strained to the substrate. Indices are on the axes of each space group's standard setting. Each crystal was relaxed beforehand in r²SCAN+rVV10 in VASP. The learned potential PET-MAD ranked its faces and endings, and with D3 chose the arrangement, and but for magnetic metals and some other magnets set the film's thinning and inner displacements and each slab's far face, which DFT holds as they are. r²SCAN+rVV10 in our DFT code (PAW, 480 eV, dipole correction) relaxed up to 6 Å on each side of the interface, and the same atoms of each slab alone, for up to three pairs of endings. The values are those of the pair with the highest work of separation less the cost of its two cuts, which is the potential's less what the bare slabs gain in DFT. That pair's bare film is then compared, by its shape, with a table, made once beforehand, of the substrates that this library's calculations relaxed for the same cut of its face. Here the most like of them lies clearly above the lowest in a cell that tiles this one, of those with no more paired anions. So the film is also started from that lowest slab, strained to fit, and relaxed and run in the same way as the search's. It ends 0.23 J/m² lower, so the work of separation, the film's bare levels and the dipole are that film's. Band edges are those of the unstrained bulk crystals in HSE06, plus any spin–orbit shift, lined up by the atoms' potentials in each slab's middle, and followed to the interface along any field there. The spin–orbit shifts of Sb₂TeSe₂ are HSE06's own, on that build. They're how far the whole zone's edges move, against the mean potential, when the coupling is turned on. A bare slab's levels follow its field only until a band edge reaches the Fermi level, but the dipole follows it all the way, as the joined cell's levels do.", "check_against_measurements": {"summary": "The barriers were compared with published measurements on 249 pairs, whatever face was measured and with a pair's two barriers related by its measured gap, and were 0.45 eV off for electrons and 0.53 for holes (root mean square), with the largest misses on wide gaps. Their differences between two substrates under one metal beat predicting none, though for electrons only narrowly without the gaps of over 5 eV, but those between two metals on one substrate didn't: they were 0.44 eV off against 0.38, though 70% of those measured at 0.2 eV or more had the right sign. The works were compared with those of 62 pairs, mostly from liquid drops on ceramics or glass and then raised by 28% (the median by which the solid metals' calculated surface energies exceed their liquids' measured surface tensions), and were 0.76 J/m² too high on average, most of all on nitrides, SiC and diamond, and their differences were worse than predicting none (1.04 against 0.54 J/m²). The dipole is unchecked. Where two metals' barriers were calculated to differ by 0.65 eV or more, the measured difference was typically a third of that, so a ranking of metals is the calculation's, and may not hold in real contacts. The 25 electron barriers that were calculated at 0.6 eV or less, with 1.5 eV or more for holes, were 0.5 eV too low on average. About a fifth of the library was added after this comparison: most of its magnets, ordered alloys and semimetals, every crystal of over 24 atoms, and those with Pr, Nd or a noble gas. Eleven electron barriers with those metals, seven of them Cr's, were then 0.77 eV off, or 0.43 without Cr on BN, which was 2.2 eV too low. Three more were stopped unfinished.", "properties": {"electron barrier": {"bar": "missed, with an error in a change of substrate of 0.63 eV, against a bar of 0.40 and 1.31 for predicting no change", "least_change_taken_as_resolved": "0.65 eV"}, "hole barrier": {"bar": "missed, with an error in a change of substrate of 0.80 eV, against a bar of 0.40 and 1.71 for predicting no change", "least_change_taken_as_resolved": "0.8 eV"}}, "failed": {"a barrier's change between two metals on one substrate": "an error of 0.44 eV, against a bar of 0.40 and 0.38 for predicting no change", "work of separation": "an error in a change of 1.04 J/m², against a bar of 0.45 and 0.54 for predicting no change"}}, "known_limit": "Against measurements of liquid metals on crystals with a gap, this method's works of separation did worse than predicting no change. They are those of ideal, clean faces, and can be many times the measured ones, above all on diamond, SiC and nitrides. Our DFT code often warns that a k-mesh, which is shifted off Γ, lacks the crystal's symmetry. For 107 bulk crystals with that warning, the HSE06 gaps were within 0.1 eV of VASP's. Its effect on the slabs is untested.", "warnings": ["Nothing tests how far the two crystals would react in time, or whether this interface could be grown. Other faces, endings or oxygen contents can give very different values."], "caution": "Some of these results are doubtful; see the notes after them.", "substrate": {"formula": "Sb2TeSe2", "space_group": "R3m", "lattice_lengths_A": [4.113, 4.113, 29.757], "face": "(0001)", "cells_in_the_ending": 1, "outer_planes_before_relaxing": "Te, Sb at 1.8 Å", "on_the_relaxed_bare_face": "each element's outermost atom lies at a depth of 0.0 Å for Te, 1.8 Å for Sb and 3.6 Å for Se", "hse06_gap_eV": 0.33, "r2scan_rvv10_gap_without_spin_orbit_coupling_eV": 0.57, "spin_orbit_coupling_included": true, "bare_ionisation_energy_eV": null, "bare_electron_affinity_eV": null}, "film": {"formula": "Pd3S", "space_group": "Cmcm", "lattice_lengths_A": [7.367, 5.358, 6.299], "face": "(001)", "cells_in_the_ending": 1, "outer_planes_before_relaxing": "Pd, Pd₂S at 1.6 Å", "on_the_relaxed_bare_face": "each element's outermost atom lies at a depth of 0.0 Å for S and 0.2 Å for Pd", "note": "The lattice lengths are the unstrained crystal's, and the bare levels the strained film's.", "bare_work_function_eV": 5.15}, "fit": "6 cells of Pd₃S(001) on 8 of Sb₂TeSe₂(0001), with [100] along [10-10], in 117.2 Å² and 216 atoms; the film is strained by +2.4% and −3.3% in the plane and +0.5% along its normal", "values": {"electron_barrier_eV": null, "hole_barrier_eV": null, "work_of_separation_J_per_m2": 1.18, "shortest_distance_across_A": 2.62, "interface_dipole_eV": null}, "standard_errors": {"electron_barrier_eV": null, "hole_barrier_eV": null, "interface_dipole_eV": null}, "definitions": {"electron_barrier_eV": "The substrate's conduction edge less the Fermi level.", "hole_barrier_eV": "The Fermi level less the substrate's valence edge.", "work_of_separation_J_per_m2": "The energy to part the interface into two relaxed slabs, with the film still strained.", "shortest_distance_across_A": "The shortest distance between an atom of the substrate and one of the film.", "interface_dipole_eV": "How far joining raises the film's levels against the substrate's, from where a common vacuum level puts them.", "standard_errors": "Rough allowances for tied endings, a field in a slab, charge in r²SCAN's bands or a semimetal's gap on the k-mesh. They aren't statistical, and leave out the method's own error."}, "search": ["the learned potential PET-MAD, with D3's dispersion, relaxed 32 placings of 2 pairs of endings, and has a work of separation of 1.42 J/m² for this one, against its own bare slabs", "Sb₂TeSe₂ ends, before relaxing and in one cell of its face, in Te, Sb at 1.8 Å", "Pd₃S ends, before relaxing and in one cell of its face, in Pd, Pd₂S at 1.6 Å"], "other_endings": null, "bonding": "shortest distance across 2.62 Å (Pd–Te, the film's atom first); contacts within 1.17 times their covalent radii and 0.7 Å of both atoms' shortest: Pd–Te 15.4 per nm² at 2.62–3.21 Å, Pd–Sb 0.9 per nm² at 3.05 Å", "structure": {"cell_A": [[0.0, 7.125, 0.0], [-16.454, 0.0, 0.0], [0.0, 0.0, 53.76]], "symbols": "Se Sb Se Sb Te Se Sb Se Sb Te Se Sb Se Sb Te Se Sb Se Sb Te Se Sb Se Sb Te Se Sb Se Sb Te Se Sb Se Sb Te Se Sb Se Sb Te Se Sb Se Sb Te Se Sb Se Sb Te Se Sb Se Sb Te Se Sb Se Sb Te Se Sb Se Sb Te Se Sb Se Sb Te Se Sb Se Sb Te Se Sb Se Sb Te Se Sb Se Sb Te Se Sb Se Sb Te Se Sb Se Sb Te Se Sb Se Sb Te Se Sb Se Sb Te Se Sb Se Sb Te Se Sb Se Sb Te Se Sb Se Sb Te Pd Pd S Pd Pd Pd S Pd Pd Pd S Pd Pd Pd S Pd Pd Pd S Pd Pd Pd S Pd Pd Pd S Pd Pd Pd S Pd Pd Pd S Pd Pd Pd S Pd Pd Pd S Pd Pd Pd S Pd Pd Pd S Pd Pd Pd S Pd Pd Pd S Pd Pd Pd S Pd Pd Pd S Pd Pd Pd S Pd Pd Pd S Pd Pd Pd S Pd Pd Pd S Pd Pd Pd S Pd Pd Pd S Pd Pd Pd S Pd", "substrate_atoms": 120, "positions_from_the_learned_potential_A": [[-12.34, 2.37, 7.06], [-10.28, 3.56, 8.56], [-10.28, 1.19, 10.39], [-12.34, 2.37, 12.24], [-12.34, 0.0, 14.01], [-10.28, 1.19, 17.0], [-12.34, 2.37, 18.5], [-12.34, 0.0, 20.31], [-10.28, 1.19, 22.16], [-12.34, 2.37, 23.93], [-12.34, 0.0, 26.91], [-10.28, 1.19, 28.42], [-12.32, 2.38, 30.17], [-8.23, 7.05, 32.02], [-10.29, 1.29, 33.94], [-14.39, 5.94, 7.06], [-12.34, 7.12, 8.56], [-12.33, 4.75, 10.39], [-14.4, 5.94, 12.24], [-14.4, 3.56, 14.01], [-12.34, 4.75, 17.0], [-14.4, 5.94, 18.5], [-14.4, 3.56, 20.31], [-12.34, 4.75, 22.16], [-14.4, 5.94, 23.93], [-14.4, 3.56, 26.91], [-12.34, 4.75, 28.42], [-14.38, 5.98, 30.18], [-10.32, 3.64, 32.12], [-12.49, 4.98, 34.03], [-8.22, 2.37, 7.06], [-6.17, 3.56, 8.56], [-6.16, 1.19, 10.39], [-8.23, 2.37, 12.24], [-8.23, 0.0, 14.01], [-6.17, 1.19, 17.0], [-8.23, 2.37, 18.5], [-8.23, 0.0, 20.31], [-6.17, 1.19, 22.16], [-8.23, 2.37, 23.93], [-8.23, 0.0, 26.91], [-6.17, 1.19, 28.42], [-8.28, 2.42, 30.27], [-4.07, 6.96, 32.33], [-6.23, 1.07, 33.88], [-10.28, 5.94, 7.06], [-8.22, 7.12, 8.56], [-8.22, 4.75, 10.39], [-10.28, 5.94, 12.24], [-10.28, 3.56, 14.01], [-8.23, 4.75, 17.0], [-10.28, 5.94, 18.5], [-10.28, 3.56, 20.31], [-8.23, 4.75, 22.16], [-10.28, 5.94, 23.93], [-10.28, 3.56, 26.91], [-8.23, 4.75, 28.42], [-10.28, 5.94, 30.17], [-6.12, 3.41, 32.05], [-8.19, 4.72, 33.84], [-4.11, 2.37, 7.06], [-2.05, 3.56, 8.56], [-2.05, 1.19, 10.39], [-4.11, 2.37, 12.24], [-4.11, 0.0, 14.01], [-2.06, 1.19, 17.0], [-4.11, 2.37, 18.5], [-4.11, 0.0, 20.31], [-2.06, 1.19, 22.16], [-4.11, 2.37, 23.93], [-4.11, 0.0, 26.91], [-2.06, 1.19, 28.42], [-4.15, 2.31, 30.21], [-16.39, 0.12, 32.06], [-1.89, 1.15, 34.0], [-6.17, 5.94, 7.06], [-4.11, 7.12, 8.56], [-4.11, 4.75, 10.39], [-6.17, 5.94, 12.24], [-6.17, 3.56, 14.01], [-4.11, 4.75, 17.0], [-6.17, 5.94, 18.5], [-6.17, 3.56, 20.31], [-4.11, 4.75, 22.16], [-6.17, 5.94, 23.93], [-6.17, 3.56, 26.91], [-4.11, 4.75, 28.42], [-6.19, 5.95, 30.27], [-2.03, 3.56, 32.11], [-4.14, 4.5, 34.06], [-16.45, 2.37, 7.06], [-14.39, 3.56, 8.56], [-14.39, 1.19, 10.39], [-16.45, 2.37, 12.24], [-16.45, 0.0, 14.01], [-14.4, 1.19, 17.0], [-0.0, 2.37, 18.5], [-16.45, 0.0, 20.31], [-14.4, 1.19, 22.16], [-16.45, 2.37, 23.93], [-16.45, 0.0, 26.91], [-14.4, 1.19, 28.42], [-0.02, 2.4, 30.24], [-12.32, 0.16, 32.1], [-14.38, 1.32, 33.86], [-2.05, 5.94, 7.06], [-16.45, 7.12, 8.56], [-16.45, 4.75, 10.39], [-2.06, 5.94, 12.24], [-2.06, 3.56, 14.01], [-16.45, 4.75, 17.0], [-2.06, 5.94, 18.5], [-2.06, 3.56, 20.31], [-16.45, 4.75, 22.16], [-2.06, 5.94, 23.93], [-2.06, 3.56, 26.91], [-0.0, 4.75, 28.42], [-2.07, 5.88, 30.21], [-14.33, 3.74, 32.09], [-16.39, 4.81, 33.85], [-5.6, 5.18, 46.49], [-5.6, 0.81, 46.5], [-7.46, 6.56, 46.7], [-6.36, 3.0, 45.03], [-7.17, 0.81, 43.45], [-7.17, 5.18, 43.44], [-5.28, 6.56, 43.43], [-6.34, 3.0, 41.86], [-5.51, 5.19, 40.28], [-5.51, 0.82, 40.28], [-7.38, 6.57, 40.29], [-6.33, 3.01, 38.69], [-7.13, 0.86, 37.04], [-7.15, 5.24, 37.16], [-5.27, 6.61, 37.09], [-6.28, 3.27, 35.43], [-11.08, 5.18, 46.49], [-11.08, 0.81, 46.5], [-12.94, 6.56, 46.7], [-11.85, 3.0, 45.03], [-12.65, 0.81, 43.45], [-12.65, 5.18, 43.44], [-10.77, 6.56, 43.43], [-11.82, 3.0, 41.86], [-11.0, 5.17, 40.27], [-10.99, 0.8, 40.31], [-12.87, 6.56, 40.28], [-11.81, 2.95, 38.71], [-12.65, 0.75, 37.15], [-12.6, 5.12, 37.17], [-10.76, 6.54, 37.15], [-11.81, 2.84, 35.51], [-8.34, 1.62, 46.49], [-8.34, 4.37, 46.5], [-10.2, 3.0, 46.7], [-9.11, 6.56, 45.03], [-9.91, 4.37, 43.45], [-9.91, 1.62, 43.44], [-8.03, 2.99, 43.43], [-9.08, 6.56, 41.86], [-8.25, 1.63, 40.29], [-8.25, 4.38, 40.27], [-10.12, 3.0, 40.28], [-9.06, 6.58, 38.71], [-9.88, 4.36, 37.15], [-9.87, 1.61, 37.12], [-8.0, 3.02, 37.07], [-9.11, 6.53, 35.52], [-0.11, 5.18, 46.49], [-0.11, 0.81, 46.5], [-1.97, 6.56, 46.7], [-0.88, 3.0, 45.03], [-1.68, 0.81, 43.45], [-1.68, 5.18, 43.44], [-16.25, 6.56, 43.43], [-0.85, 3.0, 41.86], [-0.03, 5.18, 40.29], [-0.02, 0.81, 40.29], [-1.9, 6.57, 40.28], [-0.85, 2.98, 38.72], [-1.66, 0.82, 37.11], [-1.67, 5.21, 37.16], [-16.23, 6.54, 37.07], [-0.83, 3.05, 35.59], [-13.83, 1.62, 46.49], [-13.82, 4.37, 46.5], [-15.68, 3.0, 46.7], [-14.59, 6.56, 45.03], [-15.39, 4.37, 43.45], [-15.39, 1.62, 43.44], [-13.51, 2.99, 43.43], [-14.56, 6.56, 41.86], [-13.74, 1.61, 40.3], [-13.73, 4.37, 40.28], [-15.6, 3.0, 40.29], [-14.57, 6.56, 38.7], [-15.37, 4.33, 37.21], [-15.36, 1.57, 37.07], [-13.5, 2.95, 37.12], [-14.48, 6.28, 35.47], [-2.86, 1.62, 46.49], [-2.85, 4.37, 46.5], [-4.71, 3.0, 46.7], [-3.62, 6.56, 45.03], [-4.42, 4.37, 43.45], [-4.43, 1.62, 43.44], [-2.54, 2.99, 43.43], [-3.6, 6.56, 41.86], [-2.77, 1.63, 40.31], [-2.77, 4.38, 40.28], [-4.65, 3.01, 40.28], [-3.59, 6.6, 38.7], [-4.38, 4.44, 37.11], [-4.42, 1.68, 37.12], [-2.55, 3.02, 37.17], [-3.58, 6.75, 35.4]], "relaxed_positions_A": [[-12.34, 2.37, 7.06], [-10.28, 3.56, 8.56], [-10.28, 1.19, 10.39], [-12.34, 2.37, 12.24], [-12.34, 0.0, 14.01], [-10.28, 1.19, 17.0], [-12.34, 2.37, 18.5], [-12.34, 0.0, 20.31], [-10.28, 1.19, 22.16], [-12.34, 2.37, 23.93], [-12.34, 0.0, 26.91], [-10.28, 1.19, 28.42], [-12.32, 2.39, 30.18], [-8.18, 7.07, 31.99], [-10.28, 1.27, 33.94], [-14.39, 5.94, 7.06], [-12.34, 7.12, 8.56], [-12.33, 4.75, 10.39], [-14.4, 5.94, 12.24], [-14.4, 3.56, 14.01], [-12.34, 4.75, 17.0], [-14.4, 5.94, 18.5], [-14.4, 3.56, 20.31], [-12.34, 4.75, 22.16], [-14.4, 5.94, 23.93], [-14.4, 3.56, 26.91], [-12.34, 4.75, 28.42], [-14.39, 5.99, 30.2], [-10.26, 3.64, 32.08], [-12.48, 4.96, 34.02], [-8.22, 2.37, 7.06], [-6.17, 3.56, 8.56], [-6.16, 1.19, 10.39], [-8.23, 2.37, 12.24], [-8.23, 0.0, 14.01], [-6.17, 1.19, 17.0], [-8.23, 2.37, 18.5], [-8.23, 0.0, 20.31], [-6.17, 1.19, 22.16], [-8.23, 2.37, 23.93], [-8.23, 0.0, 26.91], [-6.17, 1.19, 28.42], [-8.29, 2.39, 30.3], [-4.06, 6.99, 32.39], [-6.23, 1.07, 33.92], [-10.28, 5.94, 7.06], [-8.22, 7.12, 8.56], [-8.22, 4.75, 10.39], [-10.28, 5.94, 12.24], [-10.28, 3.56, 14.01], [-8.23, 4.75, 17.0], [-10.28, 5.94, 18.5], [-10.28, 3.56, 20.31], [-8.23, 4.75, 22.16], [-10.28, 5.94, 23.93], [-10.28, 3.56, 26.91], [-8.23, 4.75, 28.42], [-10.3, 5.92, 30.22], [-6.09, 3.45, 32.04], [-8.16, 4.71, 33.86], [-4.11, 2.37, 7.06], [-2.05, 3.56, 8.56], [-2.05, 1.19, 10.39], [-4.11, 2.37, 12.24], [-4.11, 0.0, 14.01], [-2.06, 1.19, 17.0], [-4.11, 2.37, 18.5], [-4.11, 0.0, 20.31], [-2.06, 1.19, 22.16], [-4.11, 2.37, 23.93], [-4.11, 0.0, 26.91], [-2.06, 1.19, 28.42], [-4.11, 2.31, 30.27], [-16.39, 0.11, 32.05], [-1.88, 1.15, 34.04], [-6.17, 5.94, 7.06], [-4.11, 7.12, 8.56], [-4.11, 4.75, 10.39], [-6.17, 5.94, 12.24], [-6.17, 3.56, 14.01], [-4.11, 4.75, 17.0], [-6.17, 5.94, 18.5], [-6.17, 3.56, 20.31], [-4.11, 4.75, 22.16], [-6.17, 5.94, 23.93], [-6.17, 3.56, 26.91], [-4.11, 4.75, 28.42], [-6.19, 5.91, 30.31], [-2.03, 3.58, 32.05], [-4.14, 4.48, 34.09], [-16.45, 2.37, 7.06], [-14.39, 3.56, 8.56], [-14.39, 1.19, 10.39], [-16.45, 2.37, 12.24], [-16.45, 0.0, 14.01], [-14.4, 1.19, 17.0], [0.0, 2.37, 18.5], [-16.45, 0.0, 20.31], [-14.4, 1.19, 22.16], [-16.45, 2.37, 23.93], [-16.45, 0.0, 26.91], [-14.4, 1.19, 28.42], [-0.01, 2.4, 30.27], [-12.3, 0.17, 32.09], [-14.36, 1.31, 33.87], [-2.05, 5.94, 7.06], [-16.45, 7.12, 8.56], [-16.45, 4.75, 10.39], [-2.06, 5.94, 12.24], [-2.06, 3.56, 14.01], [-16.45, 4.75, 17.0], [-2.06, 5.94, 18.5], [-2.06, 3.56, 20.31], [-16.45, 4.75, 22.16], [-2.06, 5.94, 23.93], [-2.06, 3.56, 26.91], [0.0, 4.75, 28.42], [-2.04, 5.85, 30.28], [-14.33, 3.72, 32.07], [-16.35, 4.81, 33.86], [-5.61, 5.19, 46.51], [-5.6, 0.82, 46.52], [-7.46, 6.57, 46.72], [-6.37, 3.0, 45.05], [-7.17, 0.81, 43.46], [-7.18, 5.19, 43.46], [-5.29, 6.56, 43.45], [-6.35, 3.0, 41.88], [-5.48, 5.2, 40.28], [-5.49, 0.84, 40.28], [-7.38, 6.58, 40.31], [-6.33, 3.03, 38.71], [-7.16, 0.89, 37.05], [-7.16, 5.24, 37.16], [-5.27, 6.63, 37.14], [-6.28, 3.27, 35.45], [-11.09, 5.19, 46.51], [-11.09, 0.82, 46.52], [-12.95, 6.57, 46.72], [-11.86, 3.0, 45.05], [-12.66, 0.81, 43.46], [-12.66, 5.19, 43.46], [-10.78, 6.56, 43.45], [-11.83, 3.0, 41.88], [-10.97, 5.17, 40.26], [-10.97, 0.82, 40.31], [-12.87, 6.56, 40.31], [-11.8, 2.96, 38.72], [-12.65, 0.75, 37.14], [-12.63, 5.11, 37.18], [-10.76, 6.54, 37.19], [-11.83, 2.81, 35.49], [-8.35, 1.62, 46.51], [-8.35, 4.38, 46.52], [-10.21, 3.0, 46.72], [-9.11, 6.56, 45.05], [-9.92, 4.38, 43.46], [-9.92, 1.63, 43.46], [-8.03, 3.0, 43.45], [-9.09, 6.56, 41.88], [-8.23, 1.63, 40.29], [-8.23, 4.4, 40.28], [-10.12, 3.0, 40.31], [-9.06, 6.6, 38.72], [-9.9, 4.37, 37.14], [-9.9, 1.61, 37.11], [-8.0, 3.03, 37.13], [-9.1, 6.53, 35.52], [-0.12, 5.19, 46.51], [-0.12, 0.82, 46.52], [-1.98, 6.57, 46.72], [-0.89, 3.0, 45.05], [-1.69, 0.81, 43.46], [-1.69, 5.19, 43.46], [-16.26, 6.56, 43.45], [-0.86, 3.0, 41.88], [-0.01, 5.17, 40.28], [0.0, 0.81, 40.3], [-1.9, 6.57, 40.31], [-0.83, 2.96, 38.75], [-1.68, 0.85, 37.11], [-1.68, 5.22, 37.17], [-16.23, 6.55, 37.11], [-0.86, 3.09, 35.58], [-13.83, 1.62, 46.51], [-13.83, 4.38, 46.52], [-15.69, 3.0, 46.72], [-14.6, 6.56, 45.05], [-15.4, 4.38, 43.46], [-15.4, 1.63, 43.46], [-13.52, 3.0, 43.45], [-14.57, 6.56, 41.88], [-13.72, 1.61, 40.29], [-13.71, 4.38, 40.27], [-15.6, 2.99, 40.32], [-14.56, 6.55, 38.71], [-15.38, 4.34, 37.2], [-15.38, 1.57, 37.06], [-13.5, 2.95, 37.15], [-14.5, 6.26, 35.45], [-2.86, 1.62, 46.51], [-2.86, 4.38, 46.52], [-4.72, 3.0, 46.72], [-3.63, 6.56, 45.05], [-4.43, 4.38, 43.46], [-4.43, 1.63, 43.46], [-2.55, 3.0, 43.45], [-3.6, 6.56, 41.88], [-2.75, 1.63, 40.32], [-2.75, 4.4, 40.26], [-4.65, 3.02, 40.31], [-3.58, 6.61, 38.72], [-4.41, 4.47, 37.14], [-4.42, 1.69, 37.12], [-2.54, 3.04, 37.23], [-3.6, 6.76, 35.41]], "largest_force_eV_per_A": 0.041}, "notes_on_the_results": {"warnings": ["The slab of Sb₂TeSe₂ carries a field. The values are less sure for that.", "In the slab of Sb₂TeSe₂, the elements' potentials have shifted from the bulk's by amounts that differ by 0.32 eV, and their mean places its edges.", "Alone, the slab of Sb₂TeSe₂ has states deep in its gap, as a face that isn't fully reconstructed does. Its bare levels, the dipole and the work may therefore be far from a real surface's, and so may the line-up where the crystals hardly bond.", "Spin–orbit coupling may close or invert Sb₂TeSe₂'s gap, so its edges may be out by a few tenths of an eV.", "Alone, the slab of Pd₃S has rearranged, moving an atom of Pd by 1.9 Å. Its bare levels are that slab's, and the work is measured against it.", "The joined cell is the search's own, and wasn't started again from the lower bare film, so it may not be the lowest. A lower one would have a higher work, and could have another line-up and dipole.", "The comparison with measurements had each search's own bare slabs and joined cell, so it doesn't test a work that is found this way.", "The comparison with measurements had no search of the whole zone, and took every spin–orbit shift from r²SCAN, so it doesn't test how the edges of Sb₂TeSe₂ are found here."], "why_null": "Values of bare_ionisation_energy_eV, bare_electron_affinity_eV, electron_barrier_eV, hole_barrier_eV, interface_dipole_eV and other_endings that aren't known to be sound are left out."}, "run_times": ["structure search with the learned potential PET-MAD and D3 (216 atoms): 326 s on 16 vCPUs (AMD EPYC).", "r²SCAN+rVV10 potentials and edges of a bulk crystal in our DFT code (5 atoms): 6 s on 16 vCPUs (AMD EPYC).", "HSE06 band edges of a bulk crystal in our DFT code (5 atoms): 21 s on 16 vCPUs (Intel Xeon).", "r²SCAN+rVV10 relaxation of a slab in our DFT code, 5 runs (96 to 216 atoms): 266 to 2,783 s each on 16 vCPUs (Intel Xeon).", "r²SCAN+rVV10 single point of a slab in our DFT code, 2 runs (216 atoms): 757 to 966 s each on 60 vCPUs (Intel Xeon).", "r²SCAN+rVV10 single point of a slab in our DFT code, 3 runs (96 to 120 atoms): 201 to 580 s each on 16 vCPUs (Intel Xeon).", "r²SCAN+rVV10 relaxation of the film that starts from the table's slab in our DFT code (96 atoms): 158 s on 16 vCPUs (Intel Xeon).", "r²SCAN+rVV10 single point of the film that starts from the table's slab in our DFT code (96 atoms): 110 s on 16 vCPUs (Intel Xeon).", "HSE06 band edges of Sb₂TeSe₂, at listed points and over the zone, in our DFT code (5 atoms): 22 s on 16 vCPUs (Intel Xeon).", "HSE06 band edges of Sb₂TeSe₂ over the zone, without and with spin–orbit coupling, each started from r²SCAN, in our DFT code (5 atoms): 251 s on 16 vCPUs (Intel Xeon)."]}